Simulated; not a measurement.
{"series": "Adsorption of SiH(NMe2)3 on the hydroxylated (100) faces of Si and Ge", "what_changes": "the share of Ge", "about": "These values are gathered from the members' own records, and the series may have further members that aren't given here. A pair of members is compared in the methods that have both. The methods disagree on it if two put it in opposite orders, each by more than any stated margin, and it's otherwise too close to tell if one is within that margin. Signs are counted likewise. A percentage is null where the mean size is within the margin. Agreement between methods doesn't show that they're right.", "quantities": [{"quantity": "adsorption energy, in eV", "methods_and_checks": ["Plane-wave PAW DFT, with one adsorbate in a periodic slab's cell. A learned potential proposed the poses, r²SCAN+rVV10 relaxed the best, and the other functionals took its lowest structure, which they relaxed again on metals and left as it was elsewhere, so another form may be lower in them. Each value is for the lowest structure found in which the adsorbate stays whole, counted from the clean slab and the free adsorbate, and is negative for binding. A member that reacted in every start, or in effect in its lowest structure, is missing. Reactions weren't searched for and no barrier was calculated, so a member with no remark on a lower product may be only metastable too. Members can also differ in their cell, as each one's coverage shows, and unlike surfaces in their slab's thickness and in how fully they're ended."], "members": [{"member": "Si(100)-(2×1), with one OH and one H on each dimer, and every OH on the same side of the row", "note": "0.8 per nm²; hydrogen-bonded; counted from a metastable form of the clean slab; its class is unchecked against measurements", "r²SCAN+rVV10": -0.82, "rev-vdW-DF2": -0.79, "RPBE-D3": -0.77, "HSE06-D3": -0.84, "ωB97M-V": -0.83}, {"member": "Si₀.₅Ge₀.₅(100), with OH on each dimer's Si and H on its Ge, on alternate sides of the row", "note": "0.8 per nm²; hydrogen-bonded; its class is unchecked against measurements", "r²SCAN+rVV10": -0.85, "rev-vdW-DF2": -0.79, "RPBE-D3": -0.74, "HSE06-D3": -0.93, "ωB97M-V": -0.89}, {"member": "Ge(100)-(2×1), with one OH and one H on each dimer, and every OH on the same side of the row", "note": "0.8 per nm²; hydrogen-bonded; the search also met a lower product of a reaction, at -1.45 eV in r²SCAN+rVV10; its class is unchecked against measurements", "r²SCAN+rVV10": -0.85, "rev-vdW-DF2": -0.79, "RPBE-D3": -0.71, "HSE06-D3": -0.85, "ωB97M-V": -0.85}], "agreement": {"margin": 0.05, "all methods": {"on_each_member's_sign": {"agree": 3, "disagree": 0}, "on_each_pair's_order": {"agree": 0, "disagree": 0, "too_close_to_tell": 3}}, "rev-vdW-DF2 against r²SCAN+rVV10": {"on_each_member's_sign": {"agree": 3, "disagree": 0}, "on_each_pair's_order": {"agree": 0, "disagree": 0, "too_close_to_tell": 3}, "mean_difference": 0.05, "mean_absolute_difference_as_percent_of_the_mean_size": 6.0, "mean_absolute_difference_in_changes_between_members_as_percent_of_their_mean_size": null}, "RPBE-D3 against r²SCAN+rVV10": {"on_each_member's_sign": {"agree": 3, "disagree": 0}, "on_each_pair's_order": {"agree": 0, "disagree": 0, "too_close_to_tell": 3}, "mean_difference": 0.1, "mean_absolute_difference_as_percent_of_the_mean_size": 11.9, "mean_absolute_difference_in_changes_between_members_as_percent_of_their_mean_size": null}, "HSE06-D3 against r²SCAN+rVV10": {"on_each_member's_sign": {"agree": 3, "disagree": 0}, "on_each_pair's_order": {"agree": 0, "disagree": 0, "too_close_to_tell": 3}, "mean_difference": -0.0333, "mean_absolute_difference_as_percent_of_the_mean_size": 4.0, "mean_absolute_difference_in_changes_between_members_as_percent_of_their_mean_size": null}, "ωB97M-V against r²SCAN+rVV10": {"on_each_member's_sign": {"agree": 3, "disagree": 0}, "on_each_pair's_order": {"agree": 0, "disagree": 0, "too_close_to_tell": 3}, "mean_difference": -0.0167, "mean_absolute_difference_as_percent_of_the_mean_size": 2.0, "mean_absolute_difference_in_changes_between_members_as_percent_of_their_mean_size": null}}}]}